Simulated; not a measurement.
{"material": "R-3m SrCN₂(01-12) on Fd-3m ZnAl₂S₄(110)", "family": "junctions of semiconductors and insulators", "design": {"substrate": "ZnAl2S4", "film": "SrCN2", "fit": 1}, "method": "One abrupt interface between two stoichiometric slabs in vacuum, at 0 K, with the film strained to the substrate. Indices are on the axes of each space group's standard setting. Each crystal was relaxed beforehand in r²SCAN+rVV10 in VASP. The learned potential PET-MAD ranked its faces and endings, and with D3 chose the arrangement, and but for magnetic metals and some other magnets set the film's thinning and inner displacements and each slab's far face, which DFT holds as they are. r²SCAN+rVV10 in our DFT code (PAW, 480 eV, dipole correction) relaxed up to 6 Å on each side of the interface, and the same atoms of each slab alone, for up to three pairs of endings. The values are those of the pair with the highest work of separation less the cost of its two cuts, which is the potential's less what the bare slabs gain in DFT. Band edges are those of the unstrained bulk crystals in HSE06, plus any spin–orbit shift from r²SCAN in VASP, lined up by the atoms' potentials in each slab's middle, and followed to the interface along any field there.", "check_against_measurements": {"summary": "The valence offsets were compared with published measurements on 103 pairs, whatever face was measured, and the conduction offsets on 40, many of them derived from measured gaps. They were 0.91 and 0.93 eV off (root mean square). Half of the valence offsets were within 0.38 eV, but 19 missed by over 1 eV, and the worst by 3.9 eV. Sorted afterwards, those with a face that is said to be made neutral by a partly filled plane, or with a warning of a field, did no better than predicting no change, and those with a gap of over 6 eV were about 1.2 eV off. The work and the dipole are unchecked. About a fifth of the library was added after this comparison: most of its magnets, ordered alloys and semimetals, every crystal of over 24 atoms, and those with Pr, Nd or a noble gas.", "properties": {"valence offset": {"bar": "missed, with a mean error in a change of 0.92 eV, against a bar of 0.35 and 1.76 for predicting no change", "least_change_taken_as_resolved": "0.95 eV"}, "conduction offset": {"bar": "missed, with a mean error in a change of 0.70 eV, against a bar of 0.35 and 1.42 for predicting no change", "least_change_taken_as_resolved": "0.95 eV"}}}, "known_limit": "Our DFT code often warns that a k-mesh, which is shifted off Γ, lacks the crystal's symmetry. For 107 bulk crystals with that warning, the HSE06 gaps were within 0.1 eV of VASP's. Its effect on the slabs is untested.", "warnings": ["Nothing tests how far the two crystals would react in time, or whether this interface could be grown. Other faces, endings or oxygen contents can give very different values."], "caution": "Some of these results are doubtful; see the notes after them.", "substrate": {"formula": "ZnAl2S4", "space_group": "Fd-3m", "lattice_lengths_A": [9.982, 9.982, 9.982], "face": "(110)", "cells_in_the_ending": 1, "outer_planes_before_relaxing": "AlS₂, Zn₂Al₂S₄ at 1.9 Å (the cut goes through a plane of Al₂S₄, and leaves it partly filled, with AlS₂)", "on_the_relaxed_bare_face": "each element's outermost atom lies at a depth of 0.0 Å for S, 0.8 Å for Al and 1.8 Å for Zn", "hse06_gap_eV": 3.41, "r2scan_rvv10_gap_without_spin_orbit_coupling_eV": 2.87, "spin_orbit_coupling_included": true, "bare_ionisation_energy_eV": 7.51, "bare_electron_affinity_eV": 4.1}, "film": {"formula": "SrCN2", "space_group": "R-3m", "lattice_lengths_A": [3.952, 3.952, 15.122], "face": "(01-12)", "cells_in_the_ending": 1, "outer_planes_before_relaxing": "N, SrC at 0.5 Å, N at 1.0 Å", "on_the_relaxed_bare_face": "each element's outermost atom lies at a depth of 0.0 Å for N, 0.1 Å for C and 0.2 Å for Sr", "note": "The lattice lengths are the unstrained crystal's, and the bare levels the strained film's.", "hse06_gap_eV": 4.41, "r2scan_rvv10_gap_without_spin_orbit_coupling_eV": 3.46, "spin_orbit_coupling_included": true, "bare_ionisation_energy_eV": 5.02, "bare_electron_affinity_eV": 0.61}, "fit": "3 cells of SrCN₂(01-12) on 1 of ZnAl₂S₄(110), with [20-2-1] along [1-10], in 70.5 Å² and 156 atoms; the film is strained by +4.2% and +3.1% in the plane and −1.4% along its normal", "values": {"valence_offset_eV": 0.93, "conduction_offset_eV": 1.93, "work_of_separation_J_per_m2": 0.6, "shortest_distance_across_A": 1.9, "interface_dipole_eV": -1.56, "alignment": "staggered (type II), with the lower conduction edge in ZnAl₂S₄ and the higher valence edge in SrCN₂"}, "standard_errors": {}, "definitions": {"valence_offset_eV": "The film's valence edge less the substrate's.", "conduction_offset_eV": "The film's conduction edge less the substrate's.", "work_of_separation_J_per_m2": "The energy to part the interface into two relaxed slabs, with the film still strained.", "shortest_distance_across_A": "The shortest distance between an atom of the substrate and one of the film.", "interface_dipole_eV": "How far joining raises the film's levels against the substrate's, from where a common vacuum level puts them."}, "search": ["the learned potential PET-MAD, with D3's dispersion, relaxed 32 placings, and has a work of separation of 0.62 J/m² for this one", "ZnAl₂S₄ ends, before relaxing and in one cell of its face, in AlS₂, Zn₂Al₂S₄ at 1.9 Å (the cut goes through a plane of Al₂S₄, and leaves it partly filled, with AlS₂)", "SrCN₂ ends, before relaxing and in one cell of its face, in N, SrC at 0.5 Å, N at 1.0 Å"], "other_endings": [], "bonding": "shortest distance across 1.90 Å (N–Al, the film's atom first); contacts within 1.17 times their covalent radii and 0.7 Å of both atoms' shortest: N–Al 1.4 per nm² at 1.90 Å, Sr–S 2.8 per nm² at 2.91–3.40 Å", "structure": {"cell_A": [[7.058, 0.0, 0.0], [0.0, 9.982, 0.0], [0.0, 0.0, 53.76]], "symbols": "S Al S Zn Zn Al Al S S S S S S Al Al S S Zn Zn Al Al S S S S S S Al Al S S Zn Zn Al Al S S S S S S Al Al S S Zn Zn Al Al S S S S S S Al Al S S Zn Zn Al Al S S S S S S Al Al S S Zn Zn Al Al S S S S S Al S N Sr C N N Sr C N N Sr C N N Sr C N N Sr C N N Sr C N N Sr C N N Sr C N N Sr C N N Sr C N N Sr C N N Sr C N N Sr C N N Sr C N N Sr C N N Sr C N N Sr C N N Sr C N", "substrate_atoms": 84, "positions_from_the_learned_potential_A": [[7.06, 0.9, 7.29], [7.05, 8.89, 8.08], [7.05, 6.54, 7.77], [7.06, 2.34, 9.1], [3.53, 9.71, 9.94], [5.54, 6.06, 9.57], [1.51, 6.06, 9.57], [1.7, 8.53, 9.56], [1.84, 3.85, 9.28], [5.36, 8.53, 9.56], [5.21, 3.85, 9.28], [7.06, 6.34, 11.28], [3.53, 6.12, 10.91], [3.53, 3.75, 10.9], [7.06, 8.76, 11.32], [7.06, 1.15, 11.28], [3.53, 1.41, 11.32], [3.53, 7.4, 12.9], [7.06, 4.83, 13.08], [1.75, 1.3, 12.95], [5.31, 1.3, 12.95], [5.12, 3.66, 12.91], [5.38, 8.84, 12.99], [1.93, 3.66, 12.91], [1.67, 8.83, 12.99], [3.53, 1.34, 14.58], [7.06, 1.16, 14.58], [0.0, 8.73, 14.71], [3.53, 3.74, 14.71], [3.53, 6.15, 14.84], [7.06, 6.33, 14.84], [7.06, 2.5, 16.48], [3.53, 0.0, 16.48], [5.29, 6.24, 16.48], [1.76, 6.24, 16.48], [1.63, 8.64, 16.48], [1.89, 3.84, 16.48], [5.42, 8.64, 16.48], [5.16, 3.84, 16.48], [0.0, 6.33, 18.11], [3.53, 6.15, 18.11], [3.53, 3.74, 18.24], [0.0, 8.73, 18.24], [7.06, 1.16, 18.37], [3.53, 1.34, 18.37], [3.53, 7.49, 20.01], [0.0, 4.99, 20.01], [1.76, 1.25, 20.01], [5.29, 1.25, 20.01], [5.16, 3.65, 20.01], [5.42, 8.83, 20.01], [1.89, 3.65, 20.01], [1.63, 8.83, 20.01], [3.53, 1.34, 21.64], [0.0, 1.16, 21.64], [0.0, 8.73, 21.77], [3.53, 3.74, 21.77], [3.53, 6.15, 21.9], [0.0, 6.33, 21.9], [7.06, 2.46, 23.55], [3.53, 9.83, 23.39], [5.29, 6.26, 23.53], [1.78, 6.26, 23.53], [1.6, 8.64, 23.56], [1.87, 3.84, 23.55], [5.46, 8.64, 23.58], [5.18, 3.85, 23.54], [0.01, 6.36, 25.16], [3.54, 6.15, 25.19], [3.54, 3.79, 25.28], [0.02, 8.74, 25.5], [0.01, 1.17, 25.52], [3.54, 1.38, 25.17], [3.51, 7.49, 27.18], [0.05, 4.68, 26.58], [2.0, 1.07, 26.85], [5.09, 1.05, 26.84], [5.25, 3.54, 27.06], [5.44, 8.82, 27.17], [1.89, 3.55, 27.14], [1.63, 8.86, 27.16], [3.55, 1.35, 28.54], [3.67, 3.92, 28.73], [3.53, 6.14, 28.98], [0.03, 8.59, 46.47], [0.16, 1.2, 46.26], [3.74, 1.24, 46.33], [2.74, 0.53, 46.13], [0.3, 1.3, 43.71], [0.53, 3.96, 43.45], [6.4, 0.62, 43.35], [5.43, 9.93, 42.99], [2.78, 0.5, 40.85], [5.33, 9.93, 40.35], [6.5, 3.27, 40.35], [5.52, 2.72, 39.85], [5.15, 9.66, 37.77], [5.35, 2.46, 37.27], [1.82, 2.46, 37.27], [0.84, 1.91, 36.77], [0.48, 9.07, 34.63], [0.69, 1.74, 34.14], [4.25, 1.81, 34.32], [3.28, 1.13, 33.98], [0.88, 1.95, 31.45], [3.42, 1.05, 31.4], [6.94, 1.2, 31.32], [5.97, 0.47, 31.24], [2.38, 5.26, 46.47], [2.52, 7.86, 46.26], [6.09, 7.89, 46.33], [5.09, 7.19, 46.13], [2.66, 7.95, 43.71], [2.88, 0.63, 43.45], [1.69, 7.28, 43.35], [0.72, 6.6, 42.99], [5.13, 7.15, 40.85], [0.62, 6.6, 40.35], [1.8, 9.93, 40.35], [0.82, 9.38, 39.85], [0.45, 6.34, 37.77], [0.64, 9.11, 37.27], [4.17, 9.11, 37.27], [3.19, 8.56, 36.77], [2.94, 5.75, 34.63], [3.07, 8.41, 34.19], [6.59, 8.42, 34.18], [5.63, 7.77, 33.76], [3.06, 8.51, 31.59], [5.59, 7.85, 31.06], [2.03, 7.84, 31.4], [1.03, 7.16, 31.3], [4.73, 1.93, 46.47], [4.87, 4.53, 46.26], [1.39, 4.56, 46.33], [0.38, 3.86, 46.13], [5.01, 4.62, 43.71], [5.23, 7.29, 43.45], [4.04, 3.95, 43.35], [3.08, 3.28, 42.99], [0.43, 3.82, 40.85], [2.97, 3.27, 40.35], [4.15, 6.6, 40.35], [3.17, 6.05, 39.85], [2.8, 3.01, 37.77], [3.0, 5.79, 37.27], [6.53, 5.78, 37.27], [5.55, 5.23, 36.77], [5.22, 2.49, 34.63], [5.53, 5.15, 34.21], [1.98, 5.08, 34.24], [1.03, 4.41, 33.83], [5.61, 4.97, 31.58], [1.17, 4.6, 31.27], [4.73, 4.31, 31.09], [3.81, 3.62, 30.6]], "relaxed_positions_A": [[7.06, 0.9, 7.29], [7.05, 8.89, 8.08], [7.05, 6.54, 7.77], [7.06, 2.34, 9.1], [3.53, 9.71, 9.94], [5.54, 6.06, 9.57], [1.51, 6.06, 9.57], [1.7, 8.53, 9.56], [1.84, 3.85, 9.28], [5.36, 8.53, 9.56], [5.21, 3.85, 9.28], [7.06, 6.34, 11.28], [3.53, 6.12, 10.91], [3.53, 3.75, 10.9], [7.06, 8.76, 11.32], [7.06, 1.15, 11.28], [3.53, 1.41, 11.32], [3.53, 7.4, 12.9], [7.06, 4.83, 13.08], [1.75, 1.3, 12.95], [5.31, 1.3, 12.95], [5.12, 3.66, 12.91], [5.38, 8.84, 12.99], [1.93, 3.66, 12.91], [1.67, 8.83, 12.99], [3.53, 1.34, 14.58], [7.06, 1.16, 14.58], [0.0, 8.73, 14.71], [3.53, 3.74, 14.71], [3.53, 6.15, 14.84], [7.06, 6.33, 14.84], [7.06, 2.5, 16.48], [3.53, 0.0, 16.48], [5.29, 6.24, 16.48], [1.76, 6.24, 16.48], [1.63, 8.64, 16.48], [1.89, 3.84, 16.48], [5.42, 8.64, 16.48], [5.16, 3.84, 16.48], [0.0, 6.33, 18.11], [3.53, 6.15, 18.11], [3.53, 3.74, 18.24], [0.0, 8.73, 18.24], [7.06, 1.16, 18.37], [3.53, 1.34, 18.37], [3.53, 7.49, 20.01], [0.0, 4.99, 20.01], [1.76, 1.25, 20.01], [5.29, 1.25, 20.01], [5.16, 3.65, 20.01], [5.42, 8.83, 20.01], [1.89, 3.65, 20.01], [1.63, 8.83, 20.01], [3.53, 1.34, 21.64], [0.0, 1.16, 21.64], [0.0, 8.73, 21.77], [3.53, 3.74, 21.77], [3.53, 6.15, 21.9], [0.0, 6.33, 21.9], [7.06, 2.47, 23.56], [3.53, 9.85, 23.42], [5.28, 6.26, 23.54], [1.78, 6.26, 23.54], [1.61, 8.64, 23.56], [1.88, 3.84, 23.56], [5.47, 8.64, 23.57], [5.18, 3.85, 23.54], [0.01, 6.36, 25.17], [3.53, 6.15, 25.2], [3.54, 3.79, 25.31], [0.02, 8.74, 25.51], [0.02, 1.18, 25.52], [3.54, 1.38, 25.2], [3.52, 7.5, 27.19], [0.05, 4.68, 26.6], [2.0, 1.08, 26.87], [5.1, 1.07, 26.87], [5.26, 3.53, 27.09], [5.44, 8.84, 27.18], [1.89, 3.55, 27.17], [1.63, 8.86, 27.17], [3.56, 1.36, 28.56], [3.66, 3.9, 28.77], [3.59, 6.13, 28.98], [-0.01, 8.57, 46.46], [0.13, 1.18, 46.25], [3.7, 1.22, 46.32], [2.7, 0.51, 46.12], [0.27, 1.28, 43.7], [0.49, 3.94, 43.44], [6.36, 0.6, 43.34], [5.39, 9.91, 42.98], [2.74, 0.48, 40.84], [5.29, 9.91, 40.34], [6.47, 3.25, 40.34], [5.49, 2.7, 39.83], [5.12, 9.65, 37.76], [5.31, 2.44, 37.26], [1.78, 2.44, 37.26], [0.8, 1.89, 36.76], [0.45, 9.04, 34.64], [0.63, 1.7, 34.16], [4.19, 1.79, 34.33], [3.22, 1.1, 34.01], [0.86, 1.94, 31.48], [3.4, 1.04, 31.44], [6.93, 1.19, 31.37], [5.95, 0.45, 31.33], [2.34, 5.24, 46.46], [2.48, 7.84, 46.25], [6.06, 7.87, 46.32], [5.05, 7.17, 46.12], [2.62, 7.93, 43.7], [2.84, 0.61, 43.44], [1.65, 7.26, 43.34], [0.69, 6.59, 42.98], [5.09, 7.13, 40.84], [0.58, 6.58, 40.34], [1.76, 9.91, 40.34], [0.78, 9.36, 39.83], [0.41, 6.32, 37.76], [0.61, 9.09, 37.26], [4.14, 9.09, 37.26], [3.16, 8.54, 36.76], [2.92, 5.73, 34.61], [3.03, 8.39, 34.21], [6.55, 8.39, 34.2], [5.59, 7.74, 33.78], [3.05, 8.5, 31.6], [5.6, 7.83, 31.13], [2.03, 7.82, 31.43], [1.02, 7.13, 31.33], [4.7, 1.92, 46.46], [4.83, 4.51, 46.25], [1.35, 4.54, 46.32], [0.35, 3.84, 46.12], [4.97, 4.61, 43.7], [5.19, 7.27, 43.44], [4.01, 3.93, 43.34], [3.04, 3.26, 42.98], [0.39, 3.81, 40.84], [2.94, 3.26, 40.34], [4.11, 6.58, 40.34], [3.13, 6.03, 39.83], [2.76, 2.99, 37.76], [2.96, 5.77, 37.26], [6.49, 5.77, 37.26], [5.51, 5.22, 36.76], [5.17, 2.49, 34.63], [5.51, 5.13, 34.23], [1.96, 5.05, 34.26], [1.0, 4.37, 33.89], [5.61, 4.94, 31.62], [1.17, 4.58, 31.35], [4.72, 4.29, 31.14], [3.78, 3.62, 30.64]], "largest_force_eV_per_A": 0.185}, "notes_on_the_results": {"warnings": ["ZnAl₂S₄'s bare levels, and so the dipole, are those of its partly filled plane, and may be far from a real surface's. So may the line-up, where the crystals hardly bond.", "In the slab of SrCN₂, the elements' potentials have shifted from the bulk's by amounts that differ by 0.54 eV, and their mean places its edges."]}, "run_times": ["structure search with the learned potential PET-MAD and D3 (156 atoms): 511 s on 16 vCPUs (AMD EPYC).", "r²SCAN+rVV10 potentials and edges of a bulk crystal in our DFT code, 2 runs (4 to 14 atoms): 8 to 11 s each on 16 vCPUs (AMD EPYC, Intel Xeon).", "HSE06 band edges of a bulk crystal in our DFT code, 2 runs (4 to 14 atoms): 6 to 12 s each on 16 vCPUs (AMD EPYC).", "r²SCAN+rVV10 relaxation of a slab in our DFT code, 3 runs (72 to 156 atoms): 30 to 520 s each on 16 vCPUs (AMD EPYC).", "r²SCAN+rVV10 single point of a slab in our DFT code, 3 runs (72 to 156 atoms): 26 to 102 s each on 16 vCPUs (AMD EPYC, Intel Xeon)."]}